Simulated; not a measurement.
{"property": "energy of slip along a plane", "host": "C", "host_structure": "diamond-cubic", "slip": "slip by 1/6[1 1 -2] on (1 1 1), in the glide set, beside an intrinsic fault, as in twinning", "series": ["The slip by 1/6[1 1 -2] on (1 1 1), in the glide set, beside an intrinsic fault, as in twinning in diamond-cubic crystals", "Slip in diamond-cubic C"], "definition": "It's the generalised stacking-fault energy: the excess over the perfect crystal, for each unit of area, as the crystal above a plane slips on that below. Its highest value is the unstable fault energy, and isn't a dislocation's Peierls barrier. On the straight path the atoms and the cell relax only along the normal. No atom relaxes along the vector, and the plane keeps its smallest cell, so a lower route may exist.", "method": "r²SCAN, with plane waves and PAW, in a leaning periodic cell of 22 atoms with no vacuum, and one slip plane in its 23 Å. The learned potential PET-MAD mapped 77 shifts, up to 0.5 Å to either side of the straight path. It found no route over 4% lower, and r²SCAN's top fell by under 2% when it was shaken and freed sideways. The plane waves faded out smoothly about a cutoff of 390 eV, with Gaussian smearing of 0.05 eV, and energies are taken to zero width. It was relaxed on 11×11×1 k-points, and its energy is on 18×18×1. The DFT code's search for lower electronic states ran on each final structure, and included magnetic ones. HSE06, PBEsol and LDA repeated the highest points and the end as single points on r²SCAN's structures, at 390, 390 and 390 eV. The structures were scaled by 0.998 for PBEsol and 0.992 for LDA, which brings the pure host to that functional's own volume. HSE06 took the coarser mesh, and its energies add r²SCAN's change from that to the finer one. There is no spin–orbit coupling, and no vibration or temperature. Neighbours are listed out to 1.88 Å, or to 1.22 times the nearest one's distance if that is more.", "known_errors": "The energy of slip hasn't been checked against measurements. Cells half as long again moved six curves' tops by 0.3% on average. A search on a wider grid, with about four times the points, found no lower unbroken path for any of 20 curves drawn at random.", "geometry_r2SCAN": {"vector_in_the_printed_cells_ang": [1.259, 0.727, 0.0], "its_length_ang": 1.453, "gap_between_the_atomic_planes_ang": 0.514}, "straight_path": {"highest_energy_mJ_per_m2": {"r2SCAN": 5997, "HSE06": 6432, "PBEsol": 5720, "LDA": 5905}, "agreement": "The methods agree on the sign. They span 712, or 12% of their mean size.", "its_share_of_the_vector": 0.5, "steepest_slope_r2SCAN_GPa": 136.37, "curve_r2SCAN": {"share_of_the_vector": [0.0, 0.1, 0.2, 0.3, 0.4, 0.5, 0.6, 0.7, 0.8, 0.9, 1.0], "energy_mJ_per_m2": [296, 1136, 2985, 4645, 5640, 5997, 5625, 4616, 2944, 1092, 251], "restoring_stress_GPa": [0.0, 104.92, 135.78, 89.9, 47.41, -0.51, -48.41, -90.89, -136.2, -105.03, 0.0], "expansion_along_the_normal_ang": [0.06, 0.06, 0.08, 0.1, 0.11, 0.12, 0.11, 0.1, 0.08, 0.06, 0.06], "gap_on_the_mesh_eV": [4.5, 3.45, 0.76, 0.27, 0.0, 0.0, 0.0, 0.27, 0.77, 3.53, 4.56], "shortest_distance_across_the_plane_ang": ["C–C 1.54", "C–C 1.49", "C–C 1.45", "C–C 1.43", "C–C 1.42", "C–C 1.42", "C–C 1.42", "C–C 1.43", "C–C 1.45", "C–C 1.49", "C–C 1.54"]}, "at_the_highest_point_r2SCAN": {"on_the_coarser_mesh_mJ_per_m2": 5937, "nearest_inequivalent_atoms": [{"element": "C", "height_ang": -3.92, "neighbours_ang": "3 C at 1.543, 1 C at 1.562", "bader_charge_e": -0.01}, {"element": "C", "height_ang": -2.36, "neighbours_ang": "3 C at 1.545, 1 C at 1.562", "bader_charge_e": 0.0}, {"element": "C", "height_ang": -1.84, "neighbours_ang": "1 C at 1.508, 3 C at 1.545", "bader_charge_e": 0.02}, {"element": "C", "height_ang": -0.33, "neighbours_ang": "2 C at 1.420, 1 C at 1.508", "bader_charge_e": -0.02}, {"element": "C", "height_ang": 2.36, "neighbours_ang": "1 C at 1.539, 3 C at 1.544", "bader_charge_e": 0.01}, {"element": "C", "height_ang": 3.9, "neighbours_ang": "4 C at 1.541", "bader_charge_e": 0.0}], "cell_ang": [[2.517, 0.0, 0.0], [1.259, 2.18, 0.0], [0.629, 0.363, 22.724]], "atoms_ang": ["C 1.259 0.727 0.242", "C 1.259 0.727 1.784", "C 2.517 1.453 2.297", "C 2.517 1.453 3.839", "C 3.776 2.180 4.353", "C 3.776 2.180 5.892", "C 1.259 0.727 6.411", "C 1.259 0.727 7.973", "C 3.776 2.180 8.497", "C 3.776 2.180 10.005", "C 1.888 1.090 10.662", "C 1.888 1.090 12.171", "C 3.146 1.817 12.692", "C 3.146 1.817 14.231", "C 0.629 0.363 14.745", "C 0.629 0.363 16.286", "C 1.888 1.090 16.800", "C 1.888 1.090 18.341", "C 3.146 1.817 18.855", "C 3.146 1.817 20.397", "C 0.629 0.363 20.911", "C 0.629 0.363 22.452"]}}, "energy_at_the_straight_path's_end_mJ_per_m2": {"r2SCAN": 251, "HSE06": 274, "PBEsol": 203, "LDA": 222}, "perfect_crystal_r2SCAN": {"space_group": "Fd-3m (227)", "unstrained_cell_to_which_the_indices_refer": {"a_ang": 3.56, "b_ang": 3.56, "c_ang": 3.56, "alpha": 90.0, "beta": 90.0, "gamma": 90.0}, "bulk_modulus_at_fixed_shape_and_sites_GPa": 452, "unstrained_gap_eV": 4.36, "atoms": [{"element": "C", "neighbours_ang": "4 C at 1.541", "bader_charge_e": 0.0}]}, "run_times": ["r²SCAN relaxation of the perfect crystal, in the DFT code (2 atoms): 6 s on 8 vCPUs (AMD EPYC).", "a search of paths of slip on the learned potential PET-MAD (12 atoms): 21 s on 16 vCPUs (AMD EPYC).", "r²SCAN single points of the perfect crystal, in the DFT code (22 atoms): 29 s on 8 vCPUs (AMD EPYC).", "r²SCAN relaxations and single points along a slip, in the DFT code, 2 runs (22 atoms): 176 to 472 s each on 16 vCPUs (Intel Xeon).", "HSE06 single points on r²SCAN's structures, in the DFT code (22 atoms): 275 s on 16 vCPUs (AMD EPYC).", "PBEsol search for the perfect crystal's volume, in the DFT code (2 atoms): 3 s on 8 vCPUs (AMD EPYC).", "PBEsol single points on r²SCAN's structures, in the DFT code (22 atoms): 178 s on 16 vCPUs (Intel Xeon).", "LDA search for the perfect crystal's volume, in the DFT code (2 atoms): 3 s on 8 vCPUs (AMD EPYC).", "LDA single points on r²SCAN's structures, in the DFT code (22 atoms): 52 s on 16 vCPUs (Intel Xeon)."]}